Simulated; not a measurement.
{"material": "Pca2₁ ZrO₂(100) on Pbca HfO₂(010)", "family": "junctions of semiconductors and insulators", "design": {"substrate": "HfO2 Pbca", "film": "ZrO2 Pca2_1", "fit": 1}, "method": "One abrupt interface between two stoichiometric slabs in vacuum, at 0 K, with the film strained to the substrate. Indices are on the axes of each space group's standard setting. Each crystal was relaxed beforehand in r²SCAN+rVV10 in VASP. The learned potential PET-MAD ranked its faces and endings, and with D3 chose the arrangement, and but for magnetic metals and some other magnets set the film's thinning and inner displacements and each slab's far face, which DFT holds as they are. r²SCAN+rVV10 in our DFT code (PAW, 480 eV, dipole correction) relaxed up to 6 Å on each side of the interface, and the same atoms of each slab alone, for up to three pairs of endings. The values are those of the pair with the highest work of separation less the cost of its two cuts, which is the potential's less what the bare slabs gain in DFT. Band edges are those of the unstrained bulk crystals in HSE06, plus any spin–orbit shift from r²SCAN in VASP, lined up by the atoms' potentials in each slab's middle, and followed to the interface along any field there.", "check_against_measurements": {"summary": "The valence offsets were compared with published measurements on 103 pairs, whatever face was measured, and the conduction offsets on 40, many of them derived from measured gaps. They were 0.91 and 0.93 eV off (root mean square). Half of the valence offsets were within 0.38 eV, but 19 missed by over 1 eV, and the worst by 3.9 eV. Sorted afterwards, those with a face that is said to be made neutral by a partly filled plane, or with a warning of a field, did no better than predicting no change, and those with a gap of over 6 eV were about 1.2 eV off. The work and the dipole are unchecked. About a fifth of the library was added after this comparison: most of its magnets, ordered alloys and semimetals, every crystal of over 24 atoms, and those with Pr, Nd or a noble gas.", "properties": {"valence offset": {"bar": "missed, with a mean error in a change of 0.92 eV, against a bar of 0.35 and 1.76 for predicting no change", "least_change_taken_as_resolved": "0.95 eV"}, "conduction offset": {"bar": "missed, with a mean error in a change of 0.70 eV, against a bar of 0.35 and 1.42 for predicting no change", "least_change_taken_as_resolved": "0.95 eV"}}}, "warnings": ["Nothing tests how far the two crystals would react in time, or whether this interface could be grown. Other faces, endings or oxygen contents can give very different values."], "caution": "Some of these results are doubtful; see the notes after them.", "substrate": {"formula": "HfO2", "space_group": "Pbca", "lattice_lengths_A": [5.037, 9.968, 5.214], "face": "(010)", "cells_in_the_ending": 1, "outer_planes_before_relaxing": "O₂, Hf₂ at 0.9 Å, O₂ at 1.8 Å, O₂ at 2.3 Å", "on_the_relaxed_bare_face": "each element's outermost atom lies at a depth of 0.0 Å for O and 1.0 Å for Hf", "hse06_gap_eV": 6.01, "r2scan_rvv10_gap_without_spin_orbit_coupling_eV": 4.88, "spin_orbit_coupling_included": true, "bare_ionisation_energy_eV": 8.65, "bare_electron_affinity_eV": 2.64}, "film": {"formula": "ZrO2", "space_group": "Pca2_1", "lattice_lengths_A": [5.272, 5.064, 5.085], "face": "(100)", "cells_in_the_ending": 1, "outer_planes_before_relaxing": "O, O at 0.5 Å, Zr at 1.1 Å, Zr at 1.4 Å (the cut goes through a plane of O₂, and leaves it partly filled, with O)", "on_the_relaxed_bare_face": "each element's outermost atom lies at a depth of 0.0 Å for O and 0.9 Å for Zr", "note": "The lattice lengths are the unstrained crystal's, and the bare levels the strained film's.", "hse06_gap_eV": 5.5, "r2scan_rvv10_gap_without_spin_orbit_coupling_eV": 4.39, "spin_orbit_coupling_included": true, "bare_ionisation_energy_eV": 8.56, "bare_electron_affinity_eV": 3.05}, "fit": "1 cell of ZrO₂(100) on 1 of HfO₂(010), with [010] along [100], in 26.3 Å² and 90 atoms; the film is strained by +2.5% and −0.5% in the plane and −0.3% along its normal", "values": {"valence_offset_eV": 0.33, "conduction_offset_eV": -0.18, "work_of_separation_J_per_m2": 3.64, "shortest_distance_across_A": 2.01, "interface_dipole_eV": 0.24, "alignment": "straddling (type I), with the lower conduction edge in ZrO₂ and the higher valence edge in ZrO₂"}, "standard_errors": {}, "definitions": {"valence_offset_eV": "The film's valence edge less the substrate's.", "conduction_offset_eV": "The film's conduction edge less the substrate's.", "work_of_separation_J_per_m2": "The energy to part the interface into two relaxed slabs, with the film still strained.", "shortest_distance_across_A": "The shortest distance between an atom of the substrate and one of the film.", "interface_dipole_eV": "How far joining raises the film's levels against the substrate's, from where a common vacuum level puts them."}, "search": ["the learned potential PET-MAD, with D3's dispersion, relaxed 32 placings, and has a work of separation of 3.59 J/m² for this one", "HfO₂ ends, before relaxing and in one cell of its face, in O₂, Hf₂ at 0.9 Å, O₂ at 1.8 Å, O₂ at 2.3 Å", "ZrO₂ ends, before relaxing and in one cell of its face, in O, O at 0.5 Å, Zr at 1.1 Å, Zr at 1.4 Å (the cut goes through a plane of O₂, and leaves it partly filled, with O)"], "other_endings": [], "bonding": "shortest distance across 2.01 Å (O–Hf, the film's atom first); contacts within 1.17 times their covalent radii and 0.7 Å of both atoms' shortest: O–Hf 7.6 per nm² at 2.01–2.04 Å, Zr–O 11.4 per nm² at 2.03–2.56 Å", "structure": {"cell_A": [[5.037, 0.0, 0.0], [0.0, 5.214, 0.0], [0.0, 0.0, 51.2]], "symbols": "O O Hf Hf O O O O Hf Hf O O O O Hf Hf O O O O Hf Hf O O O O Hf Hf O O O O Hf Hf O O O O Hf Hf O O O O Hf Hf O O O O Zr Zr O O O O Zr Zr O O O O Zr Zr O O O O Zr Zr O O O O Zr Zr O O O O Zr Zr O O O O Zr Zr O O", "substrate_atoms": 48, "positions_from_the_learned_potential_A": [[4.57, 4.41, 6.73], [2.06, 3.42, 6.73], [3.69, 2.94, 7.74], [1.17, 4.88, 7.73], [2.49, 1.2, 8.54], [5.0, 1.41, 8.54], [2.56, 3.92, 9.16], [0.04, 3.9, 9.16], [1.27, 2.38, 9.99], [3.79, 0.23, 9.99], [0.63, 0.66, 10.93], [3.15, 1.95, 10.94], [3.17, 4.57, 11.75], [0.65, 3.25, 11.75], [3.81, 2.79, 12.69], [1.29, 5.03, 12.69], [5.02, 1.24, 13.6], [2.51, 1.36, 13.6], [0.01, 3.97, 14.07], [2.53, 3.85, 14.07], [1.23, 2.42, 14.99], [3.75, 0.18, 14.99], [1.86, 0.64, 15.92], [4.37, 1.96, 15.92], [4.37, 4.57, 16.74], [1.86, 3.25, 16.74], [3.75, 2.79, 17.67], [1.23, 5.03, 17.67], [2.53, 1.24, 18.59], [0.01, 1.36, 18.59], [2.51, 3.97, 19.06], [5.02, 3.85, 19.06], [1.29, 2.42, 19.97], [3.81, 0.18, 19.97], [0.64, 0.66, 20.94], [3.17, 1.95, 20.91], [3.16, 4.56, 21.72], [0.65, 3.27, 21.7], [3.81, 2.79, 22.66], [1.29, 5.04, 22.68], [5.03, 1.27, 23.65], [2.51, 1.38, 23.59], [0.02, 3.95, 24.01], [2.54, 3.85, 24.07], [1.24, 2.45, 25.04], [3.77, 0.18, 24.96], [1.96, 0.64, 25.88], [4.56, 1.72, 26.2], [4.87, 1.5, 44.47], [2.38, 4.25, 44.29], [3.69, 2.81, 43.54], [1.09, 0.27, 43.38], [2.18, 1.84, 42.69], [4.8, 4.13, 42.45], [4.79, 1.54, 41.89], [2.16, 4.54, 41.57], [1.05, 2.85, 40.96], [3.7, 0.27, 40.66], [2.68, 2.04, 40.07], [0.02, 4.16, 39.67], [0.03, 1.55, 39.33], [2.71, 4.71, 38.88], [3.71, 2.84, 38.34], [1.02, 0.24, 38.01], [2.03, 2.09, 37.46], [4.7, 4.15, 36.96], [4.7, 1.54, 36.76], [2.03, 4.7, 36.25], [1.02, 2.84, 35.71], [3.71, 0.23, 35.38], [2.71, 2.1, 34.84], [0.04, 4.15, 34.33], [0.04, 1.54, 34.13], [2.71, 4.71, 33.62], [3.71, 2.84, 33.08], [1.02, 0.24, 32.75], [2.03, 2.09, 32.21], [4.69, 4.16, 31.71], [4.69, 1.56, 31.51], [2.01, 4.71, 31.01], [1.02, 2.83, 30.46], [3.71, 0.25, 30.15], [2.7, 2.15, 29.53], [5.01, 4.07, 29.11], [0.08, 1.48, 28.86], [2.71, 4.86, 28.45], [3.69, 2.92, 27.81], [0.97, 0.11, 27.56], [1.91, 3.13, 26.81], [4.53, 4.34, 26.53]], "relaxed_positions_A": [[4.57, 4.41, 6.73], [2.06, 3.42, 6.73], [3.69, 2.94, 7.74], [1.17, 4.88, 7.73], [2.49, 1.2, 8.54], [5.0, 1.41, 8.54], [2.56, 3.92, 9.16], [0.04, 3.9, 9.16], [1.27, 2.38, 9.99], [3.79, 0.23, 9.99], [0.63, 0.66, 10.93], [3.15, 1.95, 10.94], [3.17, 4.57, 11.75], [0.65, 3.25, 11.75], [3.81, 2.79, 12.69], [1.29, 5.03, 12.69], [5.02, 1.24, 13.6], [2.51, 1.36, 13.6], [0.01, 3.97, 14.07], [2.53, 3.85, 14.07], [1.23, 2.42, 14.99], [3.75, 0.18, 14.99], [1.86, 0.64, 15.92], [4.37, 1.96, 15.92], [4.37, 4.57, 16.74], [1.86, 3.25, 16.74], [3.75, 2.79, 17.67], [1.23, 5.03, 17.67], [2.53, 1.24, 18.59], [0.01, 1.36, 18.59], [2.51, 3.97, 19.06], [5.02, 3.85, 19.06], [1.29, 2.42, 19.97], [3.81, 0.18, 19.97], [0.65, 0.66, 20.93], [3.18, 1.96, 20.9], [3.17, 4.57, 21.73], [0.67, 3.26, 21.71], [3.81, 2.79, 22.65], [1.3, 5.04, 22.67], [5.03, 1.27, 23.64], [2.52, 1.38, 23.58], [0.02, 3.96, 24.01], [2.55, 3.84, 24.07], [1.24, 2.45, 25.03], [3.77, 0.18, 24.95], [1.95, 0.62, 25.86], [4.55, 1.73, 26.19], [4.87, 1.5, 44.47], [2.38, 4.24, 44.28], [3.69, 2.81, 43.53], [1.09, 0.27, 43.37], [2.18, 1.84, 42.68], [4.8, 4.13, 42.44], [4.79, 1.54, 41.88], [2.16, 4.54, 41.56], [1.05, 2.84, 40.95], [3.7, 0.26, 40.66], [2.68, 2.04, 40.06], [0.02, 4.15, 39.66], [0.03, 1.55, 39.32], [2.71, 4.71, 38.87], [3.71, 2.84, 38.33], [1.02, 0.23, 38.0], [2.03, 2.09, 37.46], [4.7, 4.15, 36.95], [4.7, 1.54, 36.75], [2.03, 4.7, 36.25], [1.02, 2.84, 35.7], [3.71, 0.23, 35.37], [2.71, 2.1, 34.83], [0.04, 4.15, 34.32], [0.04, 1.54, 34.13], [2.71, 4.71, 33.62], [3.71, 2.84, 33.08], [1.02, 0.23, 32.75], [2.03, 2.09, 32.2], [4.69, 4.16, 31.71], [4.69, 1.56, 31.5], [2.01, 4.71, 31.0], [1.02, 2.83, 30.45], [3.7, 0.25, 30.14], [2.7, 2.16, 29.52], [5.02, 4.08, 29.1], [0.07, 1.49, 28.85], [2.72, 4.86, 28.44], [3.69, 2.92, 27.8], [0.97, 0.12, 27.56], [1.9, 3.1, 26.81], [4.53, 4.34, 26.53]], "largest_force_eV_per_A": 0.045}, "notes_on_the_results": {"warnings": ["ZrO₂'s bare levels, and so the dipole, are those of its partly filled plane, and may be far from a real surface's. So may the line-up, where the crystals hardly bond."]}, "run_times": ["structure search with the learned potential PET-MAD and D3 (90 atoms): 219 s on 16 vCPUs (AMD EPYC).", "r²SCAN+rVV10 potentials and edges of a bulk crystal in our DFT code, 2 runs (12 to 24 atoms): 8 to 12 s each on 16 vCPUs (Intel Xeon).", "HSE06 band edges of a bulk crystal in our DFT code (24 atoms): 25 s on 60 vCPUs (AMD EPYC).", "HSE06 band edges of a bulk crystal in our DFT code (12 atoms): 8 s on 16 vCPUs (AMD EPYC).", "r²SCAN+rVV10 relaxation of a slab in our DFT code, 3 runs (42 to 90 atoms): 40 to 155 s each on 16 vCPUs (AMD EPYC).", "r²SCAN+rVV10 single point of a slab in our DFT code, 3 runs (42 to 90 atoms): 14 to 78 s each on 16 vCPUs (AMD EPYC)."]}